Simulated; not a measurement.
{"property": "migration barrier, by several methods", "host": "GaAs", "host_structure": "zinc-blende", "defect": "interstitial H", "charge": 1, "unpaired_electrons": 0, "definition": "The highest point of the lowest path that was found on which the guest can travel without end in at least one direction, counted from the defect's lowest form (a form is a relaxed local minimum), at a fixed charge and spin. As for diffusion in equilibrium, the path needn't pass through that form, though a guest that starts there has to get out of it first. The guest may take a host atom's site while that atom stays beside it (within 3.3 Å for the lowest form, unless the path has a lower one, and about 4.7 Å on the way, or 0.3 Å more in the larger cell). It leaves out the energy to form the defect, and any trapping at others. That path is r²SCAN's, for travel in all three dimensions. A rough first look in r²SCAN tried the charges +1 and −1. This one was taken as the lowest of those over part of the gap. It needn't be the stable one at a given Fermi level.", "in_every_method": "The structures are r²SCAN's, in fixed supercells on the host's r²SCAN lattice, and the other methods' values are at those. A method shares the doubts of those that it builds on. There is no zero-point, thermal or spin–orbit term, and the two functionals have no added dispersion term. The values are for supercells with no spin polarisation, and a state with opposite moments on two parts of the defect can be lower. A charged cell has a uniform background, and no correction, which would nearly cancel in a barrier.", "check_against_measurements": "The measured barriers were of guests and vacancies, mostly in silicon, all under 2.1 eV, and none of a halogen. RPA+ and CCSD(T) came no nearer than r²SCAN. The search can miss a lower form or path, which no later method would mend, and a measured barrier can include trapping or be along a harder direction.", "methods": [{"method": "r²SCAN", "program": "dft", "how": "Plane-wave PAW DFT, on the host's r²SCAN lattice, with the supercell fixed and all atoms free. Forms were relaxed from many starts and joined by climbing-image elastic bands, in r²SCAN at 420 eV, in 64 sites with 2×2×2 k-points. The search then went on from its low forms and hops in 216 sites with one mean-value k-point. In all it took 78 relaxations and 34 bands in r²SCAN. r²SCAN's barrier is from single points on the deciding structures, at 520 eV with 2×2×2 k-points. Those runs were made earlier, and aren't among the times below.", "known_error": "It missed 20 measured barriers in covalent semiconductors by 0.11 eV on average (at worst 0.75 too low).", "barrier_eV": 0.67}, {"method": "HSE06", "program": "dft", "how": "r²SCAN's value, plus the change from r²SCAN to HSE06 in self-consistent single points, in 64 sites at 520 eV with 2×2×2 k-points.", "known_error": "It missed 20 measured barriers in covalent semiconductors by 0.14 eV on average (at worst 0.76 too low).", "barrier_eV": 0.69}, {"method": "RPA+ on r²SCAN's orbitals", "program": "dft", "how": "r²SCAN's value, plus the change from r²SCAN to exact exchange with random-phase correlation and a local short-range correction, evaluated once on r²SCAN's orbitals. That is for the whole cell of 64 sites at 500 eV, without the cores' correlation, at the one k-point (½, ½, 0).", "known_error": "It missed 19 measured barriers in covalent semiconductors by 0.11 eV on average (at worst 0.78 too low). Another k-point moved its change by up to 0.24 eV in a test with a small gap, and by 0.03 or less in four others.", "barrier_eV": 0.71, "each_run_with_its_scf": ["74.3 minutes on 32 vCPUs, with 25 GiB", "40.1 minutes on 32 vCPUs, with 25 GiB"]}, {"method": "RPA+ on HSE06's orbitals", "program": "dft", "how": "HSE06's value, plus the change from HSE06 to exact exchange with random-phase correlation and a local short-range correction, evaluated once on HSE06's orbitals. That is for the whole cell of 64 sites at 500 eV, without the cores' correlation, at the one k-point (½, ½, 0).", "known_error": "It missed 20 measured barriers in covalent semiconductors by 0.11 eV on average (at worst 0.77 too low). Other k-points moved its change by up to 0.05 eV in five hops in Si and Ge.", "barrier_eV": 0.72, "each_run_with_its_scf": ["113.5 minutes on 32 vCPUs, with 32 GiB", "46.3 minutes on 32 vCPUs, with 32 GiB"]}, {"method": "CCSD(T) embedded in RPA+", "program": "dft", "how": "The value in RPA+ on HSE06's orbitals, plus the change when coupled cluster with singles, doubles and perturbative triples replaces it for 46 electrons on and around 1 H, 2 As and 1 Ga, in the same cell and at the same k-point. It keeps about 8 to 11 virtual natural orbitals for each occupied one, with an MP2 correction for more. The rest of the crystal stays in RPA+.", "known_error": "It missed 20 measured barriers in covalent semiconductors by 0.11 eV on average (at worst 0.73 too low). A larger region or more virtual orbitals moved it by up to 0.03 eV in five simple closed-shell hops.", "doubts": ["Some of these results are doubtful; see the notes after them."], "barrier_eV": 0.72, "each_run_with_its_scf_and_rpa": ["178.2 minutes on 32 vCPUs, with 38 GiB", "75.0 minutes on 32 vCPUs, with 38 GiB"], "notes_on_the_results": {"doubts": ["The region's orbitals weren't clearly set apart from the rest in both structures, so the two regions may not be alike."]}}], "warnings_in_those_runs": {"correlation_precision": "With these settings, the correlated method runs partly below double precision."}, "structures": {"about": "r²SCAN's places in the smaller cell, in Å, of the atoms near the change, at the minimum and then at the saddle, where like atoms are paired by nearness. The saddle needn't lie beside the minimum, so the arrows needn't show a single hop, and an atom's periodic image may be nearer to the guest than the place that is shown. A star marks CCSD(T)'s region.", "unit_cell_ang": [[5.667, 0.0, 0.0], [0.0, 5.667, 0.0], [0.0, 0.0, 5.667]], "supercell_ang": [[0.0, -11.334, 0.0], [-11.334, 0.0, 0.0], [0.0, 0.0, -11.334]], "atoms": ["H* 0.00 0.00 0.00 → 0.70 -0.75 0.74", "As* 0.87 0.89 -0.90 → 0.68 0.63 -0.64", "Ga* -1.08 -1.06 1.05 → -1.07 -0.75 0.74", "As* 0.67 -2.22 2.21 → 0.68 -2.13 2.13", "Ga 2.14 2.16 0.78 → 2.09 2.10 0.77", "Ga 2.14 -0.79 -2.17 → 2.09 -0.78 -2.11", "Ga -0.81 2.16 -2.17 → -0.82 2.08 -2.09", "Ga 2.06 -0.73 3.60 → 2.09 -0.72 3.59", "Ga 2.06 -3.61 0.72 → 2.09 -3.60 0.71", "As -2.24 0.69 2.21 → -2.24 0.73 2.22", "As -2.24 -2.22 -0.70 → -2.24 -2.23 -0.74"]}, "run_times": ["r²SCAN single point, in the DFT code, 2 runs (65 atoms): 33 to 35 s each on 16 vCPUs (AMD EPYC).", "HSE06 single point, in the DFT code, 2 runs (65 atoms): 257 to 316 s each on 16 vCPUs (AMD EPYC, Intel Xeon).", "RPA+ single point, in the DFT code, 4 runs (65 atoms): 2,407 to 6,815 s each on 32 vCPUs (Intel Xeon).", "CCSD(T) within RPA+ single point, in the DFT code, 2 runs (65 atoms): 4,499 to 10,693 s each on 32 vCPUs (AMD EPYC, Intel Xeon)."]}